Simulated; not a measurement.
{"series": "Ordered monolayers: R–COOH → RCOO* + ½ H₂; bare Au(111); 5.49 molecules per nm²", "what_changes": "the tail", "about": "These values are gathered from the members' own records, and the series may have further members that aren't given here. A pair of members is compared in the methods that have both. The methods disagree on it if two put it in opposite orders, each by more than any stated margin, and it's otherwise too close to tell if one is within that margin. Signs are counted likewise. A percentage is null where the mean size is within the margin. Agreement between methods doesn't show that they're right.", "quantities": [{"quantity": "the energy of the equation, per molecule, in eV", "methods_and_checks": ["Plane-wave PAW DFT in VASP 6.6.1, at 0 K with no vibrations. rev-vdW-DF2 relaxed the structures, and r²SCAN+rVV10, optB88-vdW and BEEF-vdW are single points on those. These calculations missed our marks against measured monolayers, as their changes of work function are off by 69 to 87%, mostly too negative, and their energies are unchecked. A second, harder search of 55 random layers found a packing over 0.1 eV lower for 3 of them, by up to 0.3 eV (16%). It moved their changes of work function, which depend strongly on the packing, by about 0.14 eV (12%) on average, and by up to 1.6 eV."], "members": [{"member": "R = ethyl", "rev-vdW-DF2": 0.08, "r²SCAN+rVV10": -0.02, "optB88-vdW": -0.06, "BEEF-vdW": 0.48}, {"member": "R = butyl", "rev-vdW-DF2": -0.04, "r²SCAN+rVV10": -0.15, "optB88-vdW": -0.26, "BEEF-vdW": 0.42}, {"member": "R = octyl", "rev-vdW-DF2": -0.38, "r²SCAN+rVV10": -0.51, "optB88-vdW": -0.75, "BEEF-vdW": 0.24}, {"member": "R = 11-aminoundecyl", "rev-vdW-DF2": -0.8, "r²SCAN+rVV10": -0.95, "optB88-vdW": -1.3, "BEEF-vdW": -0.02}, {"member": "R = 11-hydroxyundecyl", "rev-vdW-DF2": -0.79, "r²SCAN+rVV10": -0.94, "optB88-vdW": -1.27, "BEEF-vdW": -0.01}, {"member": "R = undec-10-enyl", "rev-vdW-DF2": -0.62, "r²SCAN+rVV10": -0.78, "optB88-vdW": -1.08, "BEEF-vdW": 0.11}, {"member": "R = undecyl", "rev-vdW-DF2": -0.64, "r²SCAN+rVV10": -0.78, "optB88-vdW": -1.11, "BEEF-vdW": 0.1}, {"member": "R = dodecyl", "rev-vdW-DF2": -0.73, "r²SCAN+rVV10": -0.87, "optB88-vdW": -1.24, "BEEF-vdW": 0.06}, {"member": "R = octadecyl", "rev-vdW-DF2": -1.25, "r²SCAN+rVV10": -1.41, "optB88-vdW": -1.97, "BEEF-vdW": -0.24}], "agreement": {"margin": 0.1, "all methods": {"on_each_member's_sign": {"agree": 1, "disagree": 3, "too_close_to_tell": 5}, "on_each_pair's_order": {"agree": 29, "disagree": 0, "too_close_to_tell": 7}}, "r²SCAN+rVV10 against rev-vdW-DF2": {"on_each_member's_sign": {"agree": 7, "disagree": 0, "too_close_to_tell": 2}, "on_each_pair's_order": {"agree": 30, "disagree": 0, "too_close_to_tell": 6}, "mean_difference": -0.138, "mean_absolute_difference_as_percent_of_the_mean_size": 23.3, "mean_absolute_difference_in_changes_between_members_as_percent_of_their_mean_size": 5.2}, "optB88-vdW against rev-vdW-DF2": {"on_each_member's_sign": {"agree": 7, "disagree": 0, "too_close_to_tell": 2}, "on_each_pair's_order": {"agree": 31, "disagree": 0, "too_close_to_tell": 5}, "mean_difference": -0.43, "mean_absolute_difference_as_percent_of_the_mean_size": 72.6, "mean_absolute_difference_in_changes_between_members_as_percent_of_their_mean_size": 40.7}, "BEEF-vdW against rev-vdW-DF2": {"on_each_member's_sign": {"agree": 1, "disagree": 2, "too_close_to_tell": 6}, "on_each_pair's_order": {"agree": 29, "disagree": 0, "too_close_to_tell": 7}, "mean_difference": 0.701, "mean_absolute_difference_as_percent_of_the_mean_size": 118.4, "mean_absolute_difference_in_changes_between_members_as_percent_of_their_mean_size": 44.5}}}, {"quantity": "the change of work function, in eV", "methods_and_checks": ["Plane-wave PAW DFT in VASP 6.6.1, at 0 K with no vibrations. rev-vdW-DF2 relaxed the structures, and r²SCAN+rVV10, optB88-vdW and BEEF-vdW are single points on those. These calculations missed our marks against measured monolayers, as their changes of work function are off by 69 to 87%, mostly too negative, and their energies are unchecked. A second, harder search of 55 random layers found a packing over 0.1 eV lower for 3 of them, by up to 0.3 eV (16%). It moved their changes of work function, which depend strongly on the packing, by about 0.14 eV (12%) on average, and by up to 1.6 eV."], "members": [{"member": "R = ethyl", "rev-vdW-DF2": -0.9, "r²SCAN+rVV10": -0.73, "optB88-vdW": -0.82, "BEEF-vdW": -0.63}, {"member": "R = butyl", "rev-vdW-DF2": -1.03, "r²SCAN+rVV10": -0.87, "optB88-vdW": -0.97, "BEEF-vdW": -0.76}, {"member": "R = octyl", "rev-vdW-DF2": -1.03, "r²SCAN+rVV10": -0.87, "optB88-vdW": -0.96, "BEEF-vdW": -0.75}, {"member": "R = 11-aminoundecyl", "rev-vdW-DF2": -1.52, "r²SCAN+rVV10": -1.37, "optB88-vdW": -1.45, "BEEF-vdW": -1.22}, {"member": "R = 11-hydroxyundecyl", "rev-vdW-DF2": -1.12, "r²SCAN+rVV10": -0.96, "optB88-vdW": -1.05, "BEEF-vdW": -0.82}, {"member": "R = undec-10-enyl", "rev-vdW-DF2": -0.67, "r²SCAN+rVV10": -0.49, "optB88-vdW": -0.61, "BEEF-vdW": -0.39}, {"member": "R = undecyl", "rev-vdW-DF2": -0.95, "r²SCAN+rVV10": -0.79, "optB88-vdW": -0.88, "BEEF-vdW": -0.67}, {"member": "R = dodecyl", "rev-vdW-DF2": -1.03, "r²SCAN+rVV10": -0.87, "optB88-vdW": -0.96, "BEEF-vdW": -0.75}, {"member": "R = octadecyl", "rev-vdW-DF2": -1.03, "r²SCAN+rVV10": -0.86, "optB88-vdW": -0.96, "BEEF-vdW": -0.74}], "agreement": {"margin": 0.3, "all methods": {"on_each_member's_sign": {"agree": 9, "disagree": 0}, "on_each_pair's_order": {"agree": 13, "disagree": 0, "too_close_to_tell": 23}}, "r²SCAN+rVV10 against rev-vdW-DF2": {"on_each_member's_sign": {"agree": 9, "disagree": 0}, "on_each_pair's_order": {"agree": 13, "disagree": 0, "too_close_to_tell": 23}, "mean_difference": 0.163, "mean_absolute_difference_as_percent_of_the_mean_size": 15.8, "mean_absolute_difference_in_changes_between_members_as_percent_of_their_mean_size": null}, "optB88-vdW against rev-vdW-DF2": {"on_each_member's_sign": {"agree": 9, "disagree": 0}, "on_each_pair's_order": {"agree": 13, "disagree": 0, "too_close_to_tell": 23}, "mean_difference": 0.0689, "mean_absolute_difference_as_percent_of_the_mean_size": 6.7, "mean_absolute_difference_in_changes_between_members_as_percent_of_their_mean_size": null}, "BEEF-vdW against rev-vdW-DF2": {"on_each_member's_sign": {"agree": 9, "disagree": 0}, "on_each_pair's_order": {"agree": 13, "disagree": 0, "too_close_to_tell": 23}, "mean_difference": 0.283, "mean_absolute_difference_as_percent_of_the_mean_size": 27.5, "mean_absolute_difference_in_changes_between_members_as_percent_of_their_mean_size": null}}}]}